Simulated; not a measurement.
{"formula": "CaInBi", "space_group": "Cmcm", "property": "Bader charges", "method": {"name": "r²SCAN+rVV10, with Bader's analysis of the density", "program": "our DFT code", "known_error": "In our tests on over 100 crystals, our DFT code's and VASP's mean charges of an element differed by 0.01 e in the median, and by about 0.3 e at most, in perchlorates, where our DFT code's match a calculation with all the electrons."}, "notes": ["A Bader charge is not an oxidation state: in a salt it's usually smaller, and in an alloy it also counts how the atoms share the space.", "Our own script averages the atoms' charges, and gives any maximum of the density on a bond between two like atoms of a non-metal or metalloid to those atoms.", "Electrons between the atoms, as in an electride, count as an atom's unless the density has a maximum there.", "The values leave out spin–orbit coupling."], "values": {"mean_charges_e": {"Ca": 1.4, "In": -0.04, "Bi": -1.36}, "mean_basin_volumes_Å3": {"Ca": 16.0, "In": 30.5, "Bi": 49.9}}, "structure": {"cell": {"a": 4.358, "b": 17.649, "c": 5.011}, "sites": [["Ca", "4c", 0, 0.1645, 0.25], ["In", "4c", 0, 0.9637, 0.25], ["Bi", "4c", 0, 0.3477, 0.25]], "relaxed_in": "r²SCAN+rVV10", "starting_structure": "a guess, made by putting other elements into another crystal's structure, and relaxing or resizing it with learned potentials"}, "ground_state": {"method": "r²SCAN+rVV10", "program": "our DFT code", "energy_above_hull_meV_per_atom": 0, "magnetic_order": "none"}, "notes_on_the_results": {"notes": ["The remaining notes are on the crystal's structure and ground state.", "Spin–orbit coupling takes the ground state's density of states at the Fermi level from 0.06 to 0.08 per eV per atom."]}, "run_times": {"this_property": ["Our DFT code, r²SCAN+rVV10 single point with Bader charges (6 atoms, 450 k-points): 26 s on 4 vCPUs (AMD EPYC)."]}}